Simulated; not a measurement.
{"film": "amorphous In–Ga–Zn oxide (In:Ga:Zn = 1:3:2)", "defect": "an oxygen vacancy", "series": "Oxygen vacancies in amorphous In–Ga–Zn oxide (In:Ga:Zn = 1:3:2), from site to site", "method": "Plane-wave PAW DFT in our DFT code, at the one k-point (¼, ¼, ¼) and at the film's own fixed lattice. r²SCAN found the structures, with the middle of a smooth cutoff at 330 eV in the searches and then at 540 eV. HSE06, DD-PBE0 and HISS are single points at those structures, at 510 eV. DD-PBE0 has 1/ε∞ = 0.294 of exact exchange, by the film's calculated ε∞, and HISS is a double range-separated hybrid. An even number of electrons was relaxed without spin, and then tested for a lower magnetic state in r²SCAN, but in the hybrids only at saddles with a narrow gap. \"HSE06, relaxed\" is no single point, but has each structure converged again in HSE06. At each charge DFT relaxed starting structures about the site, and for a full shell that stayed there a learned potential proposed more. The lowest form at the site was taken, which needn't be the lowest in the cell. Where hops were searched, it then settled, step by step, into any lower minimum that it reaches with its electrons kept, either over less than 0.2 eV or, if that minimum is no hop away, by a way no higher than its lowest hop. Values are for the settled form unless they say otherwise. A vacancy lies at that O site of the perfect film which is left over when all O are matched to those by the least movement, so it can move while trapped electrons stay on some of the same metals. An ionised one often settles at another site, and its main level then includes that move. Annealing, which wasn't done, would let an ionised one find lower sites and the glass close up further about it, and so raise its levels. A hop moves an O or H by over 1.5 Å to another site, or changes what an H is bonded to. It keeps any trapped electrons at every minimum and saddle on its way, and in r²SCAN has a barrier back of at least 0.15 eV. Its barrier is r²SCAN's highest saddle over the start, with no zero-point energy or correction for images. Where it has several, those within 0.1 eV of that one were tested too, and some lower ones, as where its prefactor is large. Its rate adds the waiting time over any of them that lengthens the wait by a quarter or more in some method. An untested one may still be the slowest. A rate is along that one way, and counts no time in any minimum but the start. A hop's end may fall further. A single hop may be undone, so these aren't the activation energies of diffusion. Climbing-image nudged elastic bands (NEBs) ran towards the likeliest neighbouring minima. A saddle was sought at each hump, and any that converged was relaxed down both sides, until saddles, or NEBs with no hump, joined the two ends, or a few rounds had run. The lowest hops found are given, with each sort of end in turn. Rates are from harmonic transition-state theory with quantum modes and no thermal expansion, times Skodje and Truhlar's tunnelling factor for a parabolic barrier. A prefactor is one saddle's rate divided by exp(−barrier/kT), so it includes the zero-point energy, which the barrier leaves out. Every method's rate has r²SCAN's prefactor, in which any other mode within 15 cm⁻¹ of zero counts as 15. The modes are the whole cell's, at the lower cutoff. Structures and charges are r²SCAN's. In, Ga and Zn count as bonded to O within 2.65, 2.35 and 2.5 Å, and to H within 2.45, 2.2 and 2.25. A bond to O is broken or made if it passes that by 0.15 Å on both sides. Coordinates are in Å from the O, the vacant site, the H or the middle of two H.", "film's_making": "The film is modelled by 8 cubic, periodic and stoichiometric cells of 168 atoms, with no surface and no hydrogen of their own. A learned potential cooled each from a melt, at 10 K/ps from 1,900 to 700 K, at no pressure. r²SCAN relaxed the cells to zero pressure, though a cube keeps a shear stress of about 1 GPa, and aged them: it put a vacancy (neutral, and +2) or a proton at each O, or a hydride beside each metal atom, relaxed, undid that and relaxed again, and kept any form that was over 0.04 eV lower with no O–O or metal–metal bond. A wider search can still find lower ones. A sputtered or ALD film isn't made so, and its structure may differ.", "known_errors": "At 34 sites r²SCAN's search was repeated with twice the effort and another seed. Of their 50 lowest barriers, 37 stayed within 0.05 eV. The rest moved by a median of 24%, and three several-fold, mostly as the defect began in another form. At the full cutoff and with opposite finite differences, 12 hops' r²SCAN prefactors moved by 0.08 of a decade (root mean square; 20%), but the harmonic approximation itself wasn't tested. Converged again in cells eight times as large, in r²SCAN at the lower cutoff, 61 barriers moved by 0.10 eV (root mean square; 12% of their mean), and most where the defect rearranges the film widely. Nine more had saddles whose filled level lay over r²SCAN's conduction edge or within 0.3 eV of it, and at least four of those ionised. Even with their electrons kept at the defect, the nine fell by 25% on average (17% in HSE06 at those structures), and two by over 75%. At the same structures, 31 r²SCAN barriers differed in VASP by 0.05 eV (root mean square; 6%). Against the RPA at the same structures, 36 barriers of defects with H were on average 12% lower in r²SCAN, and 7 to 8% in HSE06 and DD-PBE0, while HISS's scattered by 12%. For 24 of bare vacancies, the root mean square difference was 5% in HSE06 and DD-PBE0, 10% in r²SCAN and 14% in HISS. ", "lab_check": "We found no measured barrier or rate that is known to be this defect's, so these values are unchecked. Models of films' anneals and transistors' drift that were built on like calculations have missed their tests against measurements.", "cell": {"atoms": "In12 Ga36 Zn24 O96", "side_Å": 12.77, "film's_density_g/cm³": 5.48}, "site": "cell 6, site 142 (Ga2Zn), an O that was chosen at random, apart from its cell's others", "charges": [{"charge": "+2", "start": {"vacant_O_site_in_the_perfect_film,_which_isn't_the_chosen_one": {"its_metals_(and_how_many_O_each_has)": "Ga at 1.88 Å (4 O), Zn at 1.92 Å (4 O), Zn at 2.17 Å (5 O), Zn at 2.23 Å (5 O)", "Bader_charge_e": -1.29, "electron's_potential_energy_over_the_mean_at_O_eV": 0.43}}, "search": "26 relaxations at neighbouring places, 67 NEBs and 71 saddles", "hops": [{"hop": "the vacancy moves", "saddles_on_the_way": 1, "film's_change": {"furthest_move": "O by 1.65 Å", "move_over_0.5_Å": "7 O, 3 Zn and 1 Ga", "bonds_broken": "1 In–O, 2 Ga–O and 2 Zn–O", "bonds_made": "1 In–O, 1 Ga–O and 3 Zn–O"}, "saddle": {"its_unstable_mode_moves_most": "O", "moving_O's_metals": "Ga at 1.93 Å (4 O), Ga at 1.98 Å (5 O), Ga at 2.10 Å (5 O)", "atoms_within_3.5_Å_of_the_moving_O_xyz": "O 0.00 0.00 0.00; Ga 1.79 -0.69 -0.09; Ga -0.49 1.83 -0.56; Ga -0.51 -0.87 1.85; O 1.48 -1.11 1.80; In -1.45 -0.59 -2.19; O 1.32 2.00 -1.38; O -2.11 1.24 -1.36; O 1.56 -2.39 -0.74; O -2.40 -0.56 1.67; O -0.92 2.63 1.07; O -1.95 -2.13 -0.84; O 3.23 0.43 0.29; Ga 1.49 0.92 -2.92; O 2.43 -0.56 -2.42", "imaginary_wavenumber_cm⁻¹": 53}, "end": {"metals_about_the_emptied_site": "InGa3"}, "end_over_the_start_eV": {"r²SCAN": -1.13, "HSE06": -1.16, "DD-PBE0": -1.15, "HISS": -1.21}, "barrier_eV": {"r²SCAN": 0.35, "HSE06": 0.39, "DD-PBE0": 0.42, "HISS": 0.45, "HSE06, relaxed": 0.4}, "barrier's_range_across_methods": {"eV": 0.1, "percent_of_their_mean": 25}, "zero-point_change_eV": -0.03, "rates": {"100 °C": {"prefactor_THz": 26.0, "log10_of_the_rate_per_second": {"r²SCAN": 8.7, "HSE06": 8.1, "DD-PBE0": 7.7, "HISS": 7.3, "HSE06, relaxed": 8.0}, "range_in_decades": 1.3}, "250 °C": {"prefactor_THz": 25.0, "log10_of_the_rate_per_second": {"r²SCAN": 10.0, "HSE06": 9.6, "DD-PBE0": 9.3, "HISS": 9.0, "HSE06, relaxed": 9.6}, "range_in_decades": 1.0}, "400 °C": {"prefactor_THz": 25.0, "log10_of_the_rate_per_second": {"r²SCAN": 10.7, "HSE06": 10.4, "DD-PBE0": 10.2, "HISS": 10.0, "HSE06, relaxed": 10.4}, "range_in_decades": 0.7}}, "notes": ["At the end, relaxing in HSE06 led to another structure, with a move of 0.6 Å, so that has no value."]}, {"hop": "the vacancy moves", "saddles_on_the_way": 3, "at_the_highest": "a rearrangement on the way", "film's_change": {"furthest_move": "O by 1.99 Å", "move_over_0.5_Å": "5 O, 1 Ga, 1 In and 2 Zn", "bonds_broken": "1 In–O, 2 Ga–O and 2 Zn–O", "bonds_made": "1 In–O, 1 Ga–O and 3 Zn–O"}, "saddle": {"its_unstable_mode_moves_most": "Ga", "moving_O's_metals": "Ga at 1.84 Å (3 O), Ga at 1.86 Å (4 O), Zn at 1.99 Å (4 O)", "atoms_within_3.5_Å_of_the_moving_O_xyz": "O 0.00 0.00 0.00; Ga -1.82 0.26 0.07; Ga 1.29 1.35 -0.04; Zn -0.27 -1.69 -1.02; O -2.24 -1.32 -0.62; O 0.75 2.19 1.57; Zn 1.20 -1.79 1.98; O 1.35 -1.50 -2.12; O 1.01 2.37 -1.50; O -2.29 1.87 0.69; O 3.04 0.86 -0.08; O -0.63 -2.16 2.22; O 2.71 -1.87 0.74", "imaginary_wavenumber_cm⁻¹": 57}, "end": {"metals_about_the_emptied_site": "InGaZn"}, "end_over_the_start_eV": {"r²SCAN": -0.1, "HSE06": -0.12, "DD-PBE0": -0.1, "HISS": -0.06, "HSE06, relaxed": -0.12}, "barrier_eV": {"r²SCAN": 0.79, "HSE06": 0.81, "DD-PBE0": 0.81, "HISS": 0.83, "HSE06, relaxed": 0.82}, "barrier's_range_across_methods": {"eV": 0.04, "percent_of_their_mean": 5}, "zero-point_change_eV": 0.01, "rates": {"100 °C": {"prefactor_THz": 2.7, "log10_of_the_rate_per_second": {"r²SCAN": 1.7, "HSE06": 1.4, "DD-PBE0": 1.5, "HISS": 1.2, "HSE06, relaxed": 1.4}, "range_in_decades": 0.5}, "250 °C": {"prefactor_THz": 3.0, "log10_of_the_rate_per_second": {"r²SCAN": 4.8, "HSE06": 4.6, "DD-PBE0": 4.7, "HISS": 4.5, "HSE06, relaxed": 4.6}, "range_in_decades": 0.4}, "400 °C": {"prefactor_THz": 3.1, "log10_of_the_rate_per_second": {"r²SCAN": 6.6, "HSE06": 6.4, "DD-PBE0": 6.4, "HISS": 6.3, "HSE06, relaxed": 6.4}, "range_in_decades": 0.3}}}, {"hop": "the vacancy moves", "saddles_on_the_way": 4, "at_the_highest": "a rearrangement on the way", "film's_change": {"furthest_move": "O by 2.78 Å", "move_over_0.5_Å": "11 O, 3 Zn, 3 Ga and 1 In", "bonds_broken": "1 In–O, 2 Ga–O and 3 Zn–O", "bonds_made": "1 In–O, 2 Ga–O and 5 Zn–O"}, "saddle": {"its_unstable_mode_moves_most": "O", "moving_O's_metals": "Zn at 1.91 Å (4 O), Zn at 1.95 Å (4 O), Zn at 2.02 Å (5 O)", "atoms_within_3.5_Å_of_the_moving_O_xyz": "O 0.00 0.00 0.00; Zn -1.39 0.15 -1.30; Zn 1.92 0.36 0.09; Zn -1.28 -0.29 1.53; Ga 1.00 -2.18 -0.56; Ga 0.03 2.21 1.34; O 0.44 -1.48 -2.20; O -0.17 -1.80 2.07; O 2.25 -1.56 0.64; O -2.79 0.57 0.33; O 1.88 2.07 0.99; O -1.18 2.73 -0.24; O -0.72 1.20 2.67; O -0.87 1.15 -2.82; Ga 1.66 -1.88 2.42", "imaginary_wavenumber_cm⁻¹": 166}, "end": {"metals_about_the_emptied_site": "InGaZn2"}, "end_over_the_start_eV": {"r²SCAN": -0.33, "HSE06": -0.29, "DD-PBE0": -0.24, "HISS": -0.08, "HSE06, relaxed": -0.29}, "barrier_eV": {"r²SCAN": 0.82, "HSE06": 0.84, "DD-PBE0": 0.89, "HISS": 0.97, "HSE06, relaxed": 0.83}, "barrier's_range_across_methods": {"eV": 0.15, "percent_of_their_mean": 17}, "zero-point_change_eV": -0.04, "other_saddles_that_slow_it": [{"over_r²SCAN's_highest_eV": {"r²SCAN": -0.03, "HSE06": -0.05, "DD-PBE0": -0.07, "HISS": -0.12}, "imaginary_wavenumber_cm⁻¹": 120, "zero-point_change_eV": -0.01, "prefactor_THz": {"100 °C": 4.9, "250 °C": 4.8, "400 °C": 4.7}}, {"over_r²SCAN's_highest_eV": {"r²SCAN": -0.15, "HSE06": -0.16, "DD-PBE0": -0.19, "HISS": -0.26}, "imaginary_wavenumber_cm⁻¹": 66, "zero-point_change_eV": 0.02, "prefactor_THz": {"100 °C": 1.5, "250 °C": 1.6, "400 °C": 1.7}}], "rates": {"100 °C": {"prefactor_THz": 74.0, "log10_of_the_rate_per_second": {"r²SCAN": 1.9, "HSE06": 1.8, "DD-PBE0": 1.4, "HISS": 0.6, "HSE06, relaxed": 2.0}, "range_in_decades": 1.4}, "250 °C": {"prefactor_THz": 65.0, "log10_of_the_rate_per_second": {"r²SCAN": 4.9, "HSE06": 4.9, "DD-PBE0": 4.6, "HISS": 4.1, "HSE06, relaxed": 5.0}, "range_in_decades": 0.9}, "400 °C": {"prefactor_THz": 61.0, "log10_of_the_rate_per_second": {"r²SCAN": 6.6, "HSE06": 6.5, "DD-PBE0": 6.4, "HISS": 6.0, "HSE06, relaxed": 6.6}, "range_in_decades": 0.6}}, "notes": ["Its rates count the other saddles given too, while the barrier and the prefactor beside them are those of r²SCAN's highest alone. A height over it is from single points at both saddles, as the search left them, with spin tested only at a narrow gap. Relaxed HSE06 takes HSE06's."]}], "notes": ["The search ended while the defect was still finding lower forms, so few of this one's hops were tried."]}, {"charge": "0", "start": {"vacant_O_site_in_the_perfect_film": {"its_metals_(and_how_many_O_each_has)": "Ga at 1.83 Å (4 O), Ga at 1.84 Å (4 O), Zn at 1.95 Å (4 O)", "Bader_charge_e": -1.31, "electron's_potential_energy_over_the_mean_at_O_eV": -0.84}, "trapped_electrons": {"in_a_bond_whose_level_is_mixed_with_r²SCAN's_highest_valence_state,_or_lies_under_it": "Ga with 3 O (and gains 0.63 e), Ga with 3 O (and gains 0.56 e)", "closest_of_those_metals": "Ga–Ga at 2.66 Å, against 3.19 in the perfect film"}}, "search": "15 relaxations at neighbouring places, 22 NEBs and 29 saddles", "ionising": "It can give electrons to the conduction band. In r²SCAN the lowest such way found has its top 1.73 eV over the start. That is only an upper bound, and has no rate, since the band lies well over its true edge at this k-point.", "hops": [{"hop": "the vacancy moves", "saddles_on_the_way": 2, "film's_change": {"furthest_move": "O by 3.07 Å", "move_over_0.5_Å": "2 O and 1 Ga", "bonds_broken": "2 Ga–O and 3 Zn–O", "bonds_made": "2 Ga–O and 2 Zn–O"}, "saddle": {"its_unstable_mode_moves_most": "O", "moving_O's_metals": "Ga at 1.77 Å (4 O), Ga at 1.85 Å (3 O)", "atoms_within_3.5_Å_of_the_moving_O_xyz": "O 0.00 0.00 0.00; Ga 0.85 -1.08 1.10; Ga -1.20 -0.19 -1.39; Zn -2.50 -0.60 0.61; O 2.57 -0.70 0.52; O -0.85 1.41 -2.39; Ga 2.80 0.86 -0.46; O 1.72 1.90 -1.54; O -0.55 -1.72 -2.49; O 1.00 1.82 2.28; Zn -1.34 2.67 -1.02; O 0.73 -0.98 2.98; O -1.94 0.75 2.49; Ga -0.77 2.21 2.26; O 0.97 -3.00 1.20", "imaginary_wavenumber_cm⁻¹": 114}, "end": {"trapped_electrons": {"of_the_highest_filled_level": "Ga with 3 O has 13% (and gains 0.65 e), Ga with 3 O has 12% (and gains 0.57 e)", "closest_of_those_metals": "Ga–Ga at 2.47 Å, against 3.30 in the perfect film"}, "metals_about_the_emptied_site": "Ga2Zn"}, "end_over_the_start_eV": {"r²SCAN": -1.0, "HSE06": -1.02, "DD-PBE0": -1.02, "HISS": -1.06, "HSE06, relaxed": -1.02}, "barrier_eV": {"r²SCAN": 0.94, "HSE06": 0.99, "DD-PBE0": 1.01, "HISS": 1.08, "HSE06, relaxed": 0.99}, "barrier's_range_across_methods": {"eV": 0.14, "percent_of_their_mean": 14}, "zero-point_change_eV": -0.02, "rates": {"100 °C": {"prefactor_THz": 3.6, "log10_of_the_rate_per_second": {"r²SCAN": -0.1, "HSE06": -0.8, "DD-PBE0": -1.1, "HISS": -2.0, "HSE06, relaxed": -0.8}, "range_in_decades": 1.9}, "250 °C": {"prefactor_THz": 3.3, "log10_of_the_rate_per_second": {"r²SCAN": 3.5, "HSE06": 3.0, "DD-PBE0": 2.8, "HISS": 2.1, "HSE06, relaxed": 3.0}, "range_in_decades": 1.4}, "400 °C": {"prefactor_THz": 3.2, "log10_of_the_rate_per_second": {"r²SCAN": 5.5, "HSE06": 5.1, "DD-PBE0": 4.9, "HISS": 4.4, "HSE06, relaxed": 5.1}, "range_in_decades": 1.1}}}], "notes": ["Its first way out only rearranged the O about it, while its electrons stayed on the same two metals. The search went on past such minima, and counted them as its own site."]}], "note_on_the_runs": "A run of rough relaxations has up to four, with the time of all and the steps of the longest.", "run_times": ["rough r²SCAN relaxations of a search, in our DFT code, 8 runs (167 atoms): 179 to 655 s each on 8 vCPUs (AMD EPYC).", "rough r²SCAN bands, with their saddles and descents, in our DFT code, 82 runs (167 atoms): 123 to 2,898 s each on 8 vCPUs (AMD EPYC, Intel Xeon).", "rough r²SCAN relaxations of a search, in our DFT code, 6 runs (167 atoms): 506 to 745 s each on 4 vCPUs (AMD EPYC, Intel Xeon).", "r²SCAN saddle search and single point, in our DFT code, 5 runs (167 atoms): 194 to 582 s each on 8 vCPUs (AMD EPYC, Intel Xeon).", "single points in HSE06, DD-PBE0, HISS, with the search for lower states, in our DFT code, 8 runs (167 atoms): 38 to 141 s each on one H100.", "HSE06 saddle search and single point, in our DFT code, 4 runs (167 atoms): 29 to 43 s each on one H100.", "r²SCAN relaxation and single point, in our DFT code, 4 runs (167 atoms): 150 to 400 s each on 8 vCPUs (AMD EPYC, Intel Xeon).", "HSE06 relaxation and single point, in our DFT code, 4 runs (167 atoms): 25 to 30 s each on one H100.", "the whole cell's rough r²SCAN force constants, by finite differences, in our DFT code, 7 runs (167 atoms): 172 to 216 s each on one H100.", "rough r²SCAN bands, with their saddles and descents, in our DFT code, 7 runs (167 atoms): 24 to 92 s each on one H100.", "the whole cell's rough r²SCAN force constants, by finite differences, in our DFT code (167 atoms): 185 s on one H200.", "single points in r²SCAN, HSE06, DD-PBE0, HISS, with the search for lower states, in our DFT code, 3 runs (167 atoms): 43 to 67 s each on one H100."]}